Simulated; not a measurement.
{"film": "amorphous In–Al oxide (In:Al = 2:1)", "defect": "an oxygen vacancy", "series": "Oxygen vacancies in amorphous In–Al oxide (In:Al = 2:1), from site to site", "method": "Plane-wave PAW DFT in our DFT code, at the one k-point (¼, ¼, ¼) and at the film's own fixed lattice. r²SCAN found the structures, with the middle of a smooth cutoff at 330 eV in the searches and then at 540 eV. HSE06, DD-PBE0 and HISS are single points at those structures, at 510 eV. DD-PBE0 has 1/ε∞ = 0.284 of exact exchange, by the film's calculated ε∞, and HISS is a double range-separated hybrid. An even number of electrons was relaxed without spin, and then tested for a lower magnetic state in r²SCAN, but in the hybrids only at saddles with a narrow gap. \"HSE06, relaxed\" is no single point, but has each structure converged again in HSE06. At each charge DFT relaxed starting structures about the site, and for a full shell that stayed there a learned potential proposed more. The lowest form at the site was taken, which needn't be the lowest in the cell. Where hops were searched, it then settled, step by step, into any lower minimum that it reaches with its electrons kept, either over less than 0.2 eV or, if that minimum is no hop away, by a way no higher than its lowest hop. Values are for the settled form unless they say otherwise. A vacancy lies at that O site of the perfect film which is left over when all O are matched to those by the least movement, so it can move while trapped electrons stay on some of the same metals. An ionised one often settles at another site, and its main level then includes that move. Annealing, which wasn't done, would let an ionised one find lower sites and the glass close up further about it, and so raise its levels. Where no other start held two electrons, some moved metals or an O by 1 to 3 Å to make room for them, and how fast such a form arises is unknown. A hop moves an O or H by over 1.5 Å to another site, or changes what an H is bonded to. It keeps any trapped electrons at every minimum and saddle on its way, and in r²SCAN has a barrier back of at least 0.15 eV. Its barrier is r²SCAN's highest saddle over the start, with no zero-point energy or correction for images. Where it has several, those within 0.1 eV of that one were tested too, and some lower ones, as where its prefactor is large. Its rate adds the waiting time over any of them that lengthens the wait by a quarter or more in some method. An untested one may still be the slowest. A rate is along that one way, and counts no time in any minimum but the start. A hop's end may fall further. A single hop may be undone, so these aren't the activation energies of diffusion. Climbing-image nudged elastic bands (NEBs) ran towards the likeliest neighbouring minima. A saddle was sought at each hump, and any that converged was relaxed down both sides, until saddles, or NEBs with no hump, joined the two ends, or a few rounds had run. The lowest hops found are given, with each sort of end in turn. Rates are from harmonic transition-state theory with quantum modes and no thermal expansion, times Skodje and Truhlar's tunnelling factor for a parabolic barrier. A prefactor is one saddle's rate divided by exp(−barrier/kT), so it includes the zero-point energy, which the barrier leaves out. Every method's rate has r²SCAN's prefactor, in which any other mode within 15 cm⁻¹ of zero counts as 15. The modes are the whole cell's, at the lower cutoff. Structures and charges are r²SCAN's. A metal counts as bonded to O and to H within 2.65 and 2.45 Å for In and 2.35 and 2.2 Å for Al. A bond to O is broken or made if it passes that by 0.15 Å on both sides. Coordinates are in Å from the O, the vacant site, the H or the middle of two H.", "film's_making": "The film is modelled by 6 cubic and periodic cells of 150 atoms, with no surface and no hydrogen of their own. They're fully oxidised (In at +3, Al at +3), so no cation dopes them, and they have no carriers. A learned potential cooled each from a melt, at 30 K/ps from 1,900 to 700 K, at no pressure. Its cations began mixed at random, and cells so small can't show whether they would separate. r²SCAN relaxed the cells to zero pressure, though a cube keeps a shear stress, mostly of 1 to 2 GPa, and aged them: it put a vacancy (neutral, and +2) or a proton at each O, or a hydride beside each metal atom, relaxed, undid that and relaxed again, and kept forms that were over 0.04 eV lower with no O–O or metal–metal bond. A wider search can still find lower ones. A sputtered or ALD film isn't made so, and its structure may differ.", "known_errors": "A random sample of defects was repeated, across some tens of amorphous oxides of In or Sn with various other cations. At the same structures, 55 r²SCAN barriers differed in VASP by 0.04 eV (root mean square; 5% of their mean). Against the RPA at the same structures, 227 barriers differed by 14% of their mean in r²SCAN, 8% in HSE06, 7% in DD-PBE0 and 18% in HISS (root mean squares). On average r²SCAN's were 7% lower, and HISS's 7% higher. The following tests are of the same methods in amorphous In–Ga–Zn oxides, and not in this film. At 34 sites r²SCAN's search was repeated with twice the effort and another seed. Of their 50 lowest barriers, 37 stayed within 0.05 eV. The rest moved by a median of 24%, and three several-fold, mostly as the defect began in another form. At the full cutoff and with opposite finite differences, 12 hops' r²SCAN prefactors moved by 0.08 of a decade (root mean square; 20%), but the harmonic approximation itself wasn't tested. Converged again in cells eight times as large, in r²SCAN at the lower cutoff, 61 barriers moved by 0.10 eV (root mean square; 12% of their mean), and most where the defect rearranges the film widely. Nine more had saddles whose filled level lay over r²SCAN's conduction edge or within 0.3 eV of it, and at least four of those ionised. Even with their electrons kept at the defect, the nine fell by 25% on average (17% in HSE06 at those structures), and two by over 75%. ", "lab_check": "Nothing that this method gives for defects in this film has been checked against measurements. Against six measured amorphous oxides with Sn or Mg, HSE06's gaps were on average 31% too narrow, and HISS's and DD-PBE0's 12 and 15% off (root mean squares). What follows is of the same method in oxides of In, Ga and Zn alone. We found no measured barrier or rate that is known to be this defect's, so these values are unchecked. Models of films' anneals and transistors' drift that were built on like calculations have missed their tests against measurements.", "cell": {"atoms": "In40 Al20 O90", "side_Å": 12.43, "film's_density_g/cm³": 5.73}, "site": "cell 3, site 121 (In4), an O that was chosen at random, apart from its cell's others", "charges": [{"charge": "+2", "start": {"vacant_O_site_in_the_perfect_film": {"its_metals_(and_how_many_O_each_has)": "In at 2.12 Å (4 O), In at 2.26 Å (5 O), In at 2.35 Å (6 O), In at 2.40 Å (6 O)", "Bader_charge_e": -1.27, "electron's_potential_energy_over_the_mean_at_O_eV": -0.52}}, "search": "14 relaxations at neighbouring places, 28 NEBs and 35 saddles", "hops": [{"hop": "the vacancy moves", "saddles_on_the_way": 1, "film's_change": {"furthest_move": "O by 2.40 Å", "move_over_0.5_Å": "4 O and 1 In", "bonds_broken": "3 In–O", "bonds_made": "3 In–O"}, "saddle": {"its_unstable_mode_moves_most": "O", "moving_O's_metals": "In at 2.00 Å (5 O), In at 2.11 Å (6 O)", "atoms_within_3.5_Å_of_the_moving_O_xyz": "O 0.00 0.00 0.00; In -1.79 -0.72 -0.54; In 1.70 -0.21 -1.24; O 0.79 0.67 2.48; Al 1.83 1.61 1.40; O -2.02 -0.29 2.05; O 0.86 1.37 -2.43; In -0.08 2.68 -1.18; O 2.84 0.69 0.36; In 0.71 -1.47 2.53; Al -0.95 1.00 2.77; O 0.95 2.89 0.57; O 1.11 -1.99 -2.23; O -1.63 -0.69 -2.79", "imaginary_wavenumber_cm⁻¹": 148}, "end": {"metals_about_the_emptied_site": "In3"}, "end_over_the_start_eV": {"r²SCAN": -1.03, "HSE06": -0.89, "DD-PBE0": -0.87, "HISS": -0.81, "HSE06, relaxed": -0.89}, "barrier_eV": {"r²SCAN": 0.34, "HSE06": 0.45, "DD-PBE0": 0.48, "HISS": 0.59, "HSE06, relaxed": 0.45}, "barrier's_range_across_methods": {"eV": 0.25, "percent_of_their_mean": 54}, "zero-point_change_eV": -0.03, "rates": {"100 °C": {"prefactor_THz": 11.0, "log10_of_the_rate_per_second": {"r²SCAN": 8.5, "HSE06": 7.0, "DD-PBE0": 6.6, "HISS": 5.1, "HSE06, relaxed": 7.0}, "range_in_decades": 3.4}, "250 °C": {"prefactor_THz": 10.0, "log10_of_the_rate_per_second": {"r²SCAN": 9.7, "HSE06": 8.7, "DD-PBE0": 8.4, "HISS": 7.4, "HSE06, relaxed": 8.7}, "range_in_decades": 2.4}, "400 °C": {"prefactor_THz": 9.4, "log10_of_the_rate_per_second": {"r²SCAN": 10.4, "HSE06": 9.6, "DD-PBE0": 9.4, "HISS": 8.6, "HSE06, relaxed": 9.6}, "range_in_decades": 1.9}}}, {"hop": "the vacancy moves", "saddles_on_the_way": 1, "film's_change": {"furthest_move": "O by 2.32 Å", "move_over_0.5_Å": "5 O and 2 In", "bonds_broken": "4 In–O", "bonds_made": "4 In–O and 1 Al–O"}, "saddle": {"its_unstable_mode_moves_most": "O", "moving_O's_metals": "In at 2.00 Å (5 O), In at 2.08 Å (6 O)", "atoms_within_3.5_Å_of_the_moving_O_xyz": "O 0.00 0.00 0.00; In -0.55 1.87 -0.45; In 1.28 -0.96 -1.32; O -0.04 -2.66 -0.51; In -2.07 -2.26 -0.20; O -0.80 2.21 2.03; O 2.71 -1.70 0.16; O -2.32 -1.37 1.75; O -0.61 1.77 -2.68; In 1.86 0.90 2.54; O 2.37 0.64 -2.23; O 1.02 3.15 -0.43; O 0.27 -0.17 3.38; O 0.36 -0.86 -3.34", "imaginary_wavenumber_cm⁻¹": 119}, "end": {"metals_about_the_emptied_site": "In3"}, "end_over_the_start_eV": {"r²SCAN": -1.04, "HSE06": -1.01, "DD-PBE0": -1.01, "HISS": -1.04, "HSE06, relaxed": -1.01}, "barrier_eV": {"r²SCAN": 0.48, "HSE06": 0.46, "DD-PBE0": 0.46, "HISS": 0.46, "HSE06, relaxed": 0.46}, "barrier's_range_across_methods": {"eV": 0.02, "percent_of_their_mean": 4}, "zero-point_change_eV": 0.01, "rates": {"100 °C": {"prefactor_THz": 2.2, "log10_of_the_rate_per_second": {"r²SCAN": 5.8, "HSE06": 6.1, "DD-PBE0": 6.1, "HISS": 6.1, "HSE06, relaxed": 6.1}, "range_in_decades": 0.3}, "250 °C": {"prefactor_THz": 2.4, "log10_of_the_rate_per_second": {"r²SCAN": 7.7, "HSE06": 7.9, "DD-PBE0": 7.9, "HISS": 7.9, "HSE06, relaxed": 7.9}, "range_in_decades": 0.2}, "400 °C": {"prefactor_THz": 2.5, "log10_of_the_rate_per_second": {"r²SCAN": 8.8, "HSE06": 8.9, "DD-PBE0": 8.9, "HISS": 8.9, "HSE06, relaxed": 8.9}, "range_in_decades": 0.2}}}, {"hop": "the vacancy moves", "saddles_on_the_way": 2, "at_the_highest": "a rearrangement on the way", "film's_change": {"furthest_move": "O by 2.18 Å", "move_over_0.5_Å": "6 O", "bonds_broken": "5 In–O", "bonds_made": "5 In–O and 1 Al–O"}, "saddle": {"its_unstable_mode_moves_most": "O", "moving_O's_metals": "In at 2.00 Å (4 O), In at 2.06 Å (5 O)", "atoms_within_3.5_Å_of_the_moving_O_xyz": "O 0.00 0.00 0.00; In -1.13 -1.42 0.83; In 0.74 1.92 -0.01; In -1.11 0.24 -2.46; O 2.29 0.98 -1.09; O -0.73 -1.69 -2.03; In 2.63 -0.84 -0.20; O -3.01 -0.52 0.97; O 1.76 2.14 1.80; O 1.82 -2.60 -0.92; O -0.86 3.28 0.62; O -1.17 -1.10 3.09", "imaginary_wavenumber_cm⁻¹": 153}, "end": {"metals_about_the_emptied_site": "In4"}, "end_over_the_start_eV": {"r²SCAN": -0.64, "HSE06": -0.48, "DD-PBE0": -0.43, "HISS": -0.29, "HSE06, relaxed": -0.49}, "barrier_eV": {"r²SCAN": 0.55, "HSE06": 0.54, "DD-PBE0": 0.54, "HISS": 0.54, "HSE06, relaxed": 0.55}, "barrier's_range_across_methods": {"eV": 0.02, "percent_of_their_mean": 3}, "zero-point_change_eV": -0.01, "rates": {"100 °C": {"prefactor_THz": 7.2, "log10_of_the_rate_per_second": {"r²SCAN": 5.4, "HSE06": 5.5, "DD-PBE0": 5.5, "HISS": 5.6, "HSE06, relaxed": 5.4}, "range_in_decades": 0.2}, "250 °C": {"prefactor_THz": 7.4, "log10_of_the_rate_per_second": {"r²SCAN": 7.5, "HSE06": 7.6, "DD-PBE0": 7.6, "HISS": 7.7, "HSE06, relaxed": 7.6}, "range_in_decades": 0.2}, "400 °C": {"prefactor_THz": 7.4, "log10_of_the_rate_per_second": {"r²SCAN": 8.7, "HSE06": 8.8, "DD-PBE0": 8.8, "HISS": 8.8, "HSE06, relaxed": 8.8}, "range_in_decades": 0.1}}}]}, {"charge": "0", "start": {"vacant_O_site_in_the_perfect_film": {"its_metals_(and_how_many_O_each_has)": "In at 2.12 Å (4 O), In at 2.26 Å (5 O), In at 2.35 Å (6 O), In at 2.40 Å (6 O)", "Bader_charge_e": -1.27, "electron's_potential_energy_over_the_mean_at_O_eV": -0.52}, "trapped_electrons": {"of_the_highest_filled_level": "In with 3 O has 29% (and gains 0.89 e), In with 5 O has 5% (and gains 0.15 e)", "closest_of_those_metals": "In–In at 3.22 Å, against 3.60 in the perfect film"}}, "search": "15 relaxations at neighbouring places, 16 NEBs and 19 saddles", "ionising": "It can give electrons to the conduction band. In r²SCAN the lowest such way found has its top 1.41 eV over the start. That is only an upper bound, and has no rate, since the band lies well over its true edge at this k-point.", "hops": [{"hop": "the vacancy moves", "saddles_on_the_way": 2, "film's_change": {"furthest_move": "O by 2.85 Å", "move_over_0.5_Å": "1 O and 1 In", "bonds_broken": "2 In–O", "bonds_made": "3 In–O"}, "saddle": {"its_unstable_mode_moves_most": "O", "moving_O's_metals": "In at 2.08 Å (5 O), In at 2.10 Å (5 O), In at 2.17 Å (4 O)", "atoms_within_3.5_Å_of_the_moving_O_xyz": "O 0.00 0.00 0.00; In 0.03 -2.08 -0.08; In 1.66 1.28 -0.05; In -1.82 0.78 0.90; O 2.73 -0.58 0.64; O -0.92 -1.92 -2.02; O -1.78 0.61 -2.27; In -0.04 -0.25 -3.03; O 0.88 2.92 -1.05; O -1.97 2.59 -0.16; O -3.31 -0.54 0.21; O 1.32 -2.81 1.43", "imaginary_wavenumber_cm⁻¹": 123}, "end": {"trapped_electrons": {"of_the_highest_filled_level": "In with 5 O has 13% (and gains 0.40 e), In with 5 O has 10% (and gains 0.31 e), In with 5 O has 10% (and gains 0.30 e)", "closest_of_those_metals": "In–In at 3.26 Å, against 3.30 in the perfect film"}, "metals_about_the_emptied_site": "In4"}, "end_over_the_start_eV": {"r²SCAN": 0.03, "HSE06": 0.16, "DD-PBE0": 0.24, "HISS": 0.45, "HSE06, relaxed": 0.16}, "barrier_eV": {"r²SCAN": 0.67, "HSE06": 0.73, "DD-PBE0": 0.85, "HISS": 1.06, "HSE06, relaxed": 0.74}, "barrier's_range_across_methods": {"eV": 0.39, "percent_of_their_mean": 49}, "zero-point_change_eV": -0.06, "rates": {"100 °C": {"prefactor_THz": 510.0, "log10_of_the_rate_per_second": {"DD-PBE0": 3.2, "HISS": 0.4}, "range_in_decades": 2.8}, "250 °C": {"prefactor_THz": 430.0, "log10_of_the_rate_per_second": {"DD-PBE0": 6.5, "HISS": 4.4}, "range_in_decades": 2.0}, "400 °C": {"prefactor_THz": 400.0, "log10_of_the_rate_per_second": {"DD-PBE0": 8.2, "HISS": 6.7}, "range_in_decades": 1.6}}, "notes": ["At the saddle, in r²SCAN, HSE06 and relaxed HSE06, the highest filled level lies over the conduction edge or within 0.3 eV of it, so in a larger cell the band may take its electrons.", "At the end, in r²SCAN, the highest filled level lies over the conduction edge or within 0.3 eV of it, so in a larger cell the band may take its electrons."]}], "notes": ["The search went on past any minimum in which its electrons stayed on the same two metals, or in the same lone pair of a Sn, Sb or Ge, and counted that as its own site."]}], "note_on_the_runs": "A run of rough relaxations has up to four, with the time of all and the steps of the longest.", "run_times": ["rough r²SCAN relaxations of a search, in our DFT code, 8 runs (149 atoms): 206 to 995 s each on 4 vCPUs (AMD EPYC, Intel Xeon).", "rough r²SCAN bands, with their saddles and descents, in our DFT code, 44 runs (149 atoms): 123 to 5,050 s each on 4 vCPUs (AMD EPYC, Intel Xeon).", "r²SCAN saddle search and single point, in our DFT code, 5 runs (149 atoms): 155 to 530 s each on 8 vCPUs (AMD EPYC, Intel Xeon).", "single points in HSE06, DD-PBE0, HISS, with the search for lower states, in our DFT code, 7 runs (149 atoms): 449 to 898 s each on 16 vCPUs (AMD EPYC, Intel Xeon).", "HSE06 saddle search and single point, in our DFT code, 4 runs (149 atoms): 442 to 821 s each on 16 vCPUs (AMD EPYC, Intel Xeon).", "r²SCAN relaxation and single point, in our DFT code, 4 runs (149 atoms): 124 to 399 s each on 8 vCPUs (AMD EPYC, Intel Xeon).", "HSE06 relaxation and single point, in our DFT code, 4 runs (149 atoms): 263 to 491 s each on 16 vCPUs (AMD EPYC).", "the whole cell's rough r²SCAN force constants, by finite differences, in our DFT code, 6 runs (149 atoms): 124 to 158 s each on one H100.", "single points in HSE06, DD-PBE0, HISS, with the search for lower states, in our DFT code (149 atoms): 1,029 s on 32 vCPUs (AMD EPYC)."]}